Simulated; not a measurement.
{"material": "R-3m GeSb₂Te₄(0001) on P2₁/m V₂O₅(001)", "family": "junctions of semiconductors and insulators", "design": {"substrate": "V2O5", "film": "GeSb2Te4", "fit": 1}, "method": "One abrupt interface between two stoichiometric slabs in vacuum, at 0 K, with the film strained to the substrate. Indices are on the axes of each space group's standard setting. Each crystal was relaxed beforehand in r²SCAN+rVV10 in VASP. The learned potential PET-MAD ranked its faces and endings, and with D3 chose the arrangement, and but for magnetic metals and some other magnets set the film's thinning and inner displacements and each slab's far face, which DFT holds as they are. r²SCAN+rVV10 in our DFT code (PAW, 480 eV, dipole correction) relaxed up to 6 Å on each side of the interface, and the same atoms of each slab alone, for up to three pairs of endings. The values are those of the pair with the highest work of separation less the cost of its two cuts, which is the potential's less what the bare slabs gain in DFT. Band edges are those of the unstrained bulk crystals in HSE06, plus any spin–orbit shift, lined up by the atoms' potentials in each slab's middle, and followed to the interface along any field there. The spin–orbit shifts of GeSb₂Te₄ are HSE06's own, on that build. They're how far the whole zone's edges move, against the mean potential, when the coupling is turned on.", "check_against_measurements": {"summary": "The valence offsets were compared with published measurements on 103 pairs, whatever face was measured, and the conduction offsets on 40, many of them derived from measured gaps. They were 0.91 and 0.93 eV off (root mean square). Half of the valence offsets were within 0.38 eV, but 19 missed by over 1 eV, and the worst by 3.9 eV. Sorted afterwards, those with a face that is said to be made neutral by a partly filled plane, or with a warning of a field, did no better than predicting no change, and those with a gap of over 6 eV were about 1.2 eV off. The work and the dipole are unchecked. About a fifth of the library was added after this comparison: most of its magnets, ordered alloys and semimetals, every crystal of over 24 atoms, and those with Pr, Nd or a noble gas.", "properties": {"valence offset": {"bar": "missed, with a mean error in a change of 0.92 eV, against a bar of 0.35 and 1.76 for predicting no change", "least_change_taken_as_resolved": "0.95 eV"}, "conduction offset": {"bar": "missed, with a mean error in a change of 0.70 eV, against a bar of 0.35 and 1.42 for predicting no change", "least_change_taken_as_resolved": "0.95 eV"}}}, "known_limit": "Our DFT code often warns that a k-mesh, which is shifted off Γ, lacks the crystal's symmetry. For 107 bulk crystals with that warning, the HSE06 gaps were within 0.1 eV of VASP's. Its effect on the slabs is untested.", "warnings": ["GeSb₂Te₄ is a small ordered cell, which stands for a crystal whose mixed atoms are usually disordered. Its gap and band edges may differ from a random one's by a few tenths of an eV.", "Nothing tests how far the two crystals would react in time, or whether this interface could be grown. Other faces, endings or oxygen contents can give very different values."], "caution": "Some of these results are doubtful; see the notes after them.", "substrate": {"formula": "V2O5", "space_group": "P2_1/m", "lattice_lengths_A": [6.248, 3.549, 6.996], "face": "(001)", "cells_in_the_ending": 1, "outer_planes_before_relaxing": "O, VO at 1.5 Å, O₂ at 2.2 Å, V at 2.8 Å", "on_the_relaxed_bare_face": "each element's outermost atom lies at a depth of 0.0 Å for O and 1.5 Å for V", "hse06_gap_eV": 2.83, "r2scan_rvv10_gap_without_spin_orbit_coupling_eV": 1.75, "spin_orbit_coupling_included": false, "bare_ionisation_energy_eV": 9.76, "bare_electron_affinity_eV": 6.94}, "film": {"formula": "GeSb2Te4", "space_group": "R-3m", "lattice_lengths_A": [4.26, 4.26, 41.25], "face": "(0001)", "cells_in_the_ending": 1, "outer_planes_before_relaxing": "Te, Sb at 1.7 Å", "on_the_relaxed_bare_face": "each element's outermost atom lies at a depth of 0.0 Å for Te, 1.8 Å for Sb and 5.5 Å for Ge", "note": "The lattice lengths are the unstrained crystal's, and the bare levels the strained film's.", "hse06_gap_eV": 0.12, "r2scan_rvv10_gap_without_spin_orbit_coupling_eV": 0.31, "spin_orbit_coupling_included": true, "bare_ionisation_energy_eV": 4.42, "bare_electron_affinity_eV": 4.3}, "fit": "3 cells of GeSb₂Te₄(0001) on 2 of V₂O₅(001), with [1-100] along [010], in 44.4 Å² and 126 atoms; the film is strained by −2.2% and −3.8% in the plane and +3.2% along its normal", "values": {"valence_offset_eV": 2.52, "conduction_offset_eV": -0.18, "work_of_separation_J_per_m2": 0.42, "shortest_distance_across_A": 2.94, "interface_dipole_eV": -2.82, "alignment": "straddling (type I), with the lower conduction edge in GeSb₂Te₄ and the higher valence edge in GeSb₂Te₄"}, "standard_errors": {"valence_offset_eV": 0.2, "conduction_offset_eV": 0.2, "interface_dipole_eV": 0.2}, "definitions": {"valence_offset_eV": "The film's valence edge less the substrate's.", "conduction_offset_eV": "The film's conduction edge less the substrate's.", "work_of_separation_J_per_m2": "The energy to part the interface into two relaxed slabs, with the film still strained.", "shortest_distance_across_A": "The shortest distance between an atom of the substrate and one of the film.", "interface_dipole_eV": "How far joining raises the film's levels against the substrate's, from where a common vacuum level puts them.", "standard_errors": "Rough allowances for tied endings, a field in a slab, charge in r²SCAN's bands or a semimetal's gap on the k-mesh. They aren't statistical, and leave out the method's own error."}, "search": ["the learned potential PET-MAD, with D3's dispersion, relaxed 32 placings, and has a work of separation of 0.48 J/m² for this one", "V₂O₅ ends, before relaxing and in one cell of its face, in O, VO at 1.5 Å, O₂ at 2.2 Å, V at 2.8 Å", "GeSb₂Te₄ ends, before relaxing and in one cell of its face, in Te, Sb at 1.7 Å"], "other_endings": [], "bonding": "shortest distance across 2.94 Å (Te–O, the film's atom first); contacts within 1.17 times their covalent radii and 0.7 Å of both atoms' shortest: none", "structure": {"cell_A": [[-7.098, 0.0, 0.0], [-3.549, -6.248, 0.0], [0.0, 0.0, 61.44]], "symbols": "O O V O O V O O V O O V O O O O V O O V O O V O O V O O O O V O O V O O V O O V O O O O V O O V O O V O O V O O O O V O O V O O V O O V O O O O V O O V O O V O O V O O Te Sb Te Ge Te Sb Te Te Sb Te Ge Te Sb Te Te Sb Te Ge Te Sb Te Te Sb Te Ge Te Sb Te Te Sb Te Ge Te Sb Te Te Sb Te Ge Te Sb Te", "substrate_atoms": 84, "positions_from_the_learned_potential_A": [[-4.43, -4.37, 6.52], [-4.44, -0.36, 7.9], [-4.43, -4.76, 8.02], [-6.21, -4.74, 8.64], [-4.44, -2.87, 8.76], [-4.44, -1.34, 9.32], [-6.21, -1.04, 9.78], [-4.44, -5.43, 10.26], [-6.21, -5.11, 10.71], [-6.21, -3.58, 11.24], [-4.44, -1.72, 11.41], [-6.21, -1.68, 12.01], [-6.21, -6.1, 12.14], [-4.44, -4.3, 13.51], [-6.21, -2.1, 13.52], [-4.44, -0.3, 14.89], [-4.44, -4.69, 15.04], [-6.21, -4.69, 15.64], [-4.44, -2.82, 15.79], [-4.44, -1.27, 16.32], [-6.21, -0.96, 16.79], [-4.44, -5.4, 17.24], [-6.21, -5.09, 17.71], [-6.21, -3.54, 18.24], [-4.44, -1.67, 18.39], [-6.21, -1.67, 18.99], [-6.21, -6.06, 19.14], [-4.44, -4.26, 20.51], [-6.21, -2.06, 20.52], [-4.43, -0.23, 21.9], [-4.44, -4.63, 22.02], [-6.21, -4.62, 22.64], [-4.43, -2.75, 22.79], [-4.43, -1.21, 23.31], [-6.2, -0.91, 23.8], [-4.44, -5.28, 24.28], [-6.21, -4.96, 24.67], [-6.21, -3.45, 25.23], [-4.43, -1.58, 25.43], [-6.22, -1.5, 25.96], [-6.2, -5.95, 26.16], [-6.31, -1.97, 27.48], [-7.98, -4.37, 6.52], [-0.89, -0.36, 7.9], [-7.98, -4.76, 8.02], [-9.76, -4.74, 8.64], [-7.99, -2.87, 8.76], [-0.89, -1.34, 9.32], [-2.66, -1.04, 9.78], [-7.99, -5.43, 10.26], [-9.76, -5.11, 10.71], [-2.66, -3.58, 11.24], [-7.99, -1.72, 11.41], [-2.66, -1.68, 12.01], [-9.76, -6.1, 12.14], [-7.99, -4.3, 13.51], [-2.66, -2.1, 13.52], [-0.89, -0.3, 14.89], [-7.99, -4.69, 15.04], [-9.76, -4.69, 15.64], [-7.99, -2.82, 15.79], [-0.89, -1.27, 16.32], [-2.66, -0.96, 16.79], [-7.99, -5.4, 17.24], [-9.76, -5.09, 17.71], [-2.66, -3.54, 18.24], [-7.99, -1.67, 18.39], [-2.66, -1.67, 18.99], [-9.76, -6.06, 19.14], [-7.99, -4.26, 20.51], [-2.66, -2.06, 20.52], [-0.88, -0.22, 21.91], [-7.98, -4.64, 22.02], [-2.66, -4.62, 22.64], [-7.98, -2.75, 22.78], [-0.88, -1.22, 23.31], [-2.66, -0.91, 23.8], [-7.98, -5.3, 24.28], [-9.76, -4.97, 24.67], [-2.65, -3.45, 25.23], [-7.98, -1.57, 25.36], [-2.65, -1.5, 25.96], [-9.76, -5.95, 26.16], [-2.55, -1.98, 27.47], [-1.95, -2.43, 54.92], [-7.88, -4.51, 53.17], [-3.17, -4.51, 51.1], [-2.0, -2.43, 49.39], [-7.92, -4.51, 47.65], [-6.74, -2.43, 45.59], [-2.02, -2.43, 43.83], [-7.9, -4.51, 40.77], [-3.18, -4.52, 39.01], [-2.0, -2.43, 36.94], [-7.92, -4.52, 35.21], [-6.74, -2.42, 33.56], [-2.04, -2.43, 31.39], [-7.97, -4.52, 29.63], [-5.5, -0.35, 54.92], [-4.33, -2.43, 53.17], [-6.72, -2.43, 51.1], [-5.55, -0.35, 49.39], [-4.37, -2.43, 47.65], [-3.19, -0.35, 45.59], [-5.57, -0.35, 43.83], [-4.35, -2.43, 40.77], [-6.73, -2.43, 39.01], [-5.55, -0.35, 36.94], [-4.37, -2.43, 35.21], [-3.2, -0.36, 33.54], [-5.6, -0.33, 31.41], [-4.42, -2.46, 29.74], [-5.5, -4.51, 54.92], [-0.78, -0.35, 53.17], [-3.17, -0.35, 51.1], [-5.55, -4.52, 49.39], [-0.82, -0.35, 47.65], [-3.19, -4.51, 45.59], [-5.57, -4.51, 43.83], [-0.8, -0.35, 40.77], [-3.18, -0.35, 39.01], [-5.55, -4.51, 36.94], [-0.82, -0.35, 35.21], [-3.21, -4.51, 33.52], [-5.61, -4.52, 31.44], [-0.88, -0.3, 29.68]], "relaxed_positions_A": [[-4.43, -4.37, 6.52], [-4.44, -0.36, 7.9], [-4.43, -4.76, 8.02], [-6.21, -4.74, 8.64], [-4.44, -2.87, 8.76], [-4.44, -1.34, 9.32], [-6.21, -1.04, 9.78], [-4.44, -5.43, 10.26], [-6.21, -5.11, 10.71], [-6.21, -3.58, 11.24], [-4.44, -1.72, 11.41], [-6.21, -1.68, 12.01], [-6.21, -6.1, 12.14], [-4.44, -4.3, 13.51], [-6.21, -2.1, 13.52], [-4.44, -0.3, 14.89], [-4.44, -4.69, 15.04], [-6.21, -4.69, 15.64], [-4.44, -2.82, 15.79], [-4.44, -1.27, 16.32], [-6.21, -0.96, 16.79], [-4.44, -5.4, 17.24], [-6.21, -5.09, 17.71], [-6.21, -3.54, 18.24], [-4.44, -1.67, 18.39], [-6.21, -1.67, 18.99], [-6.21, -6.06, 19.14], [-4.44, -4.26, 20.51], [-6.21, -2.06, 20.52], [-4.43, -0.24, 21.9], [-4.43, -4.62, 22.02], [-6.21, -4.63, 22.63], [-4.43, -2.75, 22.79], [-4.43, -1.21, 23.31], [-6.2, -0.91, 23.8], [-4.43, -5.32, 24.25], [-6.21, -5.01, 24.7], [-6.21, -3.48, 25.26], [-4.43, -1.6, 25.43], [-6.22, -1.57, 25.97], [-6.2, -5.98, 26.15], [-6.32, -2.0, 27.5], [-7.98, -4.37, 6.52], [-0.89, -0.36, 7.9], [-7.98, -4.76, 8.02], [-9.76, -4.74, 8.64], [-7.99, -2.87, 8.76], [-0.89, -1.34, 9.32], [-2.66, -1.04, 9.78], [-7.99, -5.43, 10.26], [-9.76, -5.11, 10.71], [-2.66, -3.58, 11.24], [-7.99, -1.72, 11.41], [-2.66, -1.68, 12.01], [-9.76, -6.1, 12.14], [-7.99, -4.3, 13.51], [-2.66, -2.1, 13.52], [-0.89, -0.3, 14.89], [-7.99, -4.69, 15.04], [-9.76, -4.69, 15.64], [-7.99, -2.82, 15.79], [-0.89, -1.27, 16.32], [-2.66, -0.96, 16.79], [-7.99, -5.4, 17.24], [-9.76, -5.09, 17.71], [-2.66, -3.54, 18.24], [-7.99, -1.67, 18.39], [-2.66, -1.67, 18.99], [-9.76, -6.06, 19.14], [-7.99, -4.26, 20.51], [-2.66, -2.06, 20.52], [-0.89, -0.23, 21.9], [-7.98, -4.62, 22.02], [-2.66, -4.63, 22.63], [-7.98, -2.75, 22.77], [-0.88, -1.21, 23.31], [-2.66, -0.91, 23.8], [-7.98, -5.33, 24.26], [-9.76, -5.01, 24.7], [-2.66, -3.48, 25.25], [-7.98, -1.59, 25.36], [-2.65, -1.57, 25.97], [-9.77, -5.98, 26.15], [-2.54, -2.0, 27.49], [-1.96, -2.43, 54.91], [-7.89, -4.52, 53.16], [-3.17, -4.51, 51.09], [-2.01, -2.44, 49.38], [-7.93, -4.52, 47.64], [-6.75, -2.43, 45.58], [-2.03, -2.43, 43.82], [-7.91, -4.51, 40.76], [-3.18, -4.52, 39.0], [-2.01, -2.43, 36.93], [-7.92, -4.52, 35.2], [-6.75, -2.42, 33.53], [-2.05, -2.44, 31.36], [-7.97, -4.52, 29.61], [-5.51, -0.35, 54.91], [-4.34, -2.43, 53.16], [-6.72, -2.43, 51.09], [-5.56, -0.35, 49.38], [-4.38, -2.43, 47.64], [-3.2, -0.35, 45.58], [-5.58, -0.35, 43.82], [-4.36, -2.43, 40.76], [-6.73, -2.44, 39.0], [-5.55, -0.35, 36.93], [-4.37, -2.44, 35.2], [-3.21, -0.36, 33.52], [-5.61, -0.34, 31.38], [-4.42, -2.46, 29.71], [-5.51, -4.51, 54.91], [-0.79, -0.35, 53.16], [-3.17, -0.35, 51.09], [-5.56, -4.52, 49.38], [-0.83, -0.35, 47.64], [-3.2, -4.52, 45.58], [-5.58, -4.52, 43.82], [-0.81, -0.35, 40.76], [-3.18, -0.35, 39.0], [-5.55, -4.51, 36.93], [-0.83, -0.35, 35.2], [-3.21, -4.51, 33.5], [-5.61, -4.53, 31.41], [-0.88, -0.31, 29.65]], "largest_force_eV_per_A": 0.021}, "notes_on_the_results": {"warnings": ["Spin–orbit coupling may close or invert GeSb₂Te₄'s gap, so its edges may be out by a few tenths of an eV.", "In r²SCAN's narrower gaps the two crystals' bands overlap, so charge that passes between them may make the offsets too small.", "The comparison with measurements had no search of the whole zone, and took every spin–orbit shift from r²SCAN, so it doesn't test how the edges of GeSb₂Te₄ are found here."]}, "run_times": ["structure search with the learned potential PET-MAD and D3 (126 atoms): 237 s on 16 vCPUs (Intel Xeon).", "r²SCAN+rVV10 potentials and edges of a bulk crystal in our DFT code, 2 runs (7 to 14 atoms): 6 to 18 s each on 16 vCPUs (AMD EPYC, Intel Xeon).", "HSE06 band edges of a bulk crystal in our DFT code, 2 runs (7 to 14 atoms): 11 to 31 s each on 16 vCPUs (AMD EPYC).", "r²SCAN+rVV10 relaxation of a slab in our DFT code, 3 runs (42 to 126 atoms): 29 to 437 s each on 16 vCPUs (AMD EPYC).", "r²SCAN+rVV10 single point of a slab in our DFT code, 3 runs (42 to 126 atoms): 24 to 180 s each on 16 vCPUs (AMD EPYC).", "HSE06 band edges of V₂O₅, at listed points and over the zone, in our DFT code (14 atoms): 12 s on 16 vCPUs (AMD EPYC).", "HSE06 band edges of GeSb₂Te₄, at listed points and over the zone, in our DFT code (7 atoms): 35 s on 16 vCPUs (Intel Xeon).", "HSE06 band edges of GeSb₂Te₄ over the zone, without and with spin–orbit coupling, each started from r²SCAN, in our DFT code (7 atoms): 131 s on 16 vCPUs (Intel Xeon)."]}